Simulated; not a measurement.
{"formula": "La2MgTe4", "space_group": "I-42d", "property": "surface energy and band edges", "of": {"face": "(1 1 0)", "termination": "Te, with LaTe at 0.68 Å beneath it as cut"}, "method": {"name": "r²SCAN+rVV10 on a slab", "program": "dft"}, "notes": ["The cut breaks 12.0 La–Te (3.15 to 3.51 Å) and 3.0 Mg–Te (2.95 Å) bonds per nm², besides 3.0 Mg–Te (3.65 Å) contacts, for the two new faces together.", "The slab is bare and stoichiometric. A learned potential (PET-OMat) chose its cut and starting positions, from which r²SCAN+rVV10 relaxed it, with its middle held.", "The values leave out spin–orbit coupling.", "The remaining notes are on the crystal's structure and ground state.", "The gap in r²SCAN+rVV10 is typically 20 to 30% too narrow, by our tests.", "With spin–orbit coupling a gap in r²SCAN+rVV10 is usually too narrow, so it needn't be nearer the real one than the gap without."], "caution": "Some of these results are doubtful; see the notes after them.", "structure": {"cell": {"a": 9.357, "c": 10.041}, "sites": [["Mg", "4a", 0, 0, 0], ["La", "8d", 0.379, 0.25, 0.125], ["Te", "16e", 0.0692, 0.1986, 0.3058]], "relaxed_in": "r²SCAN+rVV10", "starting_structure": "a guess, made by putting other elements into a known structure and scaling its cell", "slab": {"atoms": 42, "thickness_A": 19.8, "surface_cell": {"a": 8.31, "b": 8.31, "gamma": 105.6}}}, "values": {"surface_energy_J_per_m2": null, "ionisation_energy_eV": null, "electron_affinity_eV": null}, "ground_state": {"method": "r²SCAN+rVV10", "program": "dft", "energy_above_hull_meV_per_atom": 87, "magnetic_order": "none"}, "notes_on_the_results": {"notes": ["More than 3.5 Å below the face, neighbouring atoms move 0.6 Å against each other as the slab relaxes, so it may no longer be a piece of this crystal. So its figures are unreliable, and none is given as a value."], "on_the_method": {"known_error": "None applies, since it gives no value."}}, "run_times": {"this_property": ["The learned potential PET-OMat, first guess at the structure, which DFT may not use (14 atoms): 8 s on 4 vCPUs (AMD EPYC).", "The learned potential PET-OMat, screening and relaxations of candidate slabs, 4 runs (at most 128 atoms): from 1.9 min (1 face) to 12 min (12 faces) on 16 vCPUs (AMD EPYC), summing to 19 min.", "r²SCAN+rVV10 single point, 35 runs: from 11 s (28 atoms, 24 k-points) to 7.0 min (84 atoms, 28 k-points, cell with vacuum) on 16 vCPUs, summing to 67 min.", "r²SCAN+rVV10 single point, 4 runs (14 atoms): from 19 s (42 k-points) to 39 s (45 k-points) on 4 vCPUs, summing to 2.0 min.", "r²SCAN+rVV10 relaxation in a fixed cell, 9 runs (cell with vacuum): from 22 s (28 atoms, 4 k-points, 5 steps) to 8.5 min (112 atoms, 6 k-points, 10 steps) on 16 vCPUs, summing to 19 min.", "r²SCAN+rVV10 single point with band energies, 4 runs (cell with vacuum): from 92 s (42 atoms, 9 k-points, bands at 20 k-points) to 6.1 min (84 atoms, 6 k-points, bands at 17 k-points) on 16 vCPUs (AMD EPYC), summing to 18 min.", "r²SCAN+rVV10 single point with band energies, 2 runs (14 atoms, bands at 1 k-point): 6 s (16 k-points) and 20 s (32 k-points) on 4 vCPUs.", "HSE06 single point with band energies (14 atoms, 32 k-points, bands at 1 k-point): 34 s on 16 vCPUs (AMD EPYC).", "HSE06 single point, 2 runs (56 atoms, 2 k-points, cell with vacuum): 78 s to 3.9 min each on 16 vCPUs.", "Together these used 34 vCPU-hours.", "These runs were for 10 cuts of its faces together."]}}